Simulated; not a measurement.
{"formula": "Mn3PdP2", "space_group": "Pmc2_1", "property": "Bader charges", "method": {"name": "r²SCAN, with Bader's analysis of the density", "program": "our DFT code", "known_error": "In our tests on over 100 crystals, our DFT code's and VASP's mean charges of an element differed by 0.01 e in the median, and by about 0.3 e at most, in perchlorates, where our DFT code's match a calculation with all the electrons."}, "notes": ["Sites are numbered by element in the order of the structure's list, and are given only where an element's atoms differ by 0.05 e or more.", "A Bader charge is not an oxidation state: in a salt it's usually smaller, and in an alloy it also counts how the atoms share the space.", "Our own script averages the atoms' charges, and gives any maximum of the density on a bond between two like atoms of a non-metal or metalloid to those atoms.", "Electrons between the atoms, as in an electride, count as an atom's unless the density has a maximum there.", "The remaining notes are on the crystal's structure and ground state.", "r²SCAN can give a metal moments that are too large, or that the real one lacks, and can choose the wrong order.", "r²SCAN's large moments on Mn made several metals' volumes over 5% too large in our tests."], "values": {"mean_charges_e": {"Mn": 0.87, "Pd": -0.4, "P": -1.1}, "charges_of_unlike_sites_e": {"Mn1": 1.01, "Mn2": 0.68, "Mn3": 0.92}, "mean_basin_volumes_Å3": {"Mn": 11.1, "Pd": 16.4, "P": 17.5}}, "structure": {"cell": {"a": 3.696, "b": 7.288, "c": 6.305}, "sites": [["Mn", "2a", 0, 0.0856, 0], ["Mn", "2a", 0, 0.3171, 0.3941], ["Mn", "2b", 0.5, 0.426, 0.0603], ["Pd", "2b", 0.5, 0.174, 0.6799], ["P", "2a", 0, 0.3854, 0.7756], ["P", "2b", 0.5, 0.142, 0.2819]], "relaxed_in": "r²SCAN", "starting_structure": "a guess, made by putting other elements into another crystal's structure, and relaxing or resizing it with learned potentials"}, "ground_state": {"method": "r²SCAN", "program": "our DFT code", "energy_above_hull_meV_per_atom": 0, "magnetic_order": "ferrimagnetic"}, "run_times": {"this_property": ["Our DFT code, r²SCAN single point with Bader charges (12 atoms, 588 k-points, spin-polarised): 71 s on 16 vCPUs (AMD EPYC)."]}}